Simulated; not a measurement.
{"title": "Ordered monolayers of R–SH (R = biphenyl-4-yl) on bare monoclinic ZrO₂(-111)", "method": "Plane-wave PAW DFT in VASP 6.6.1, at 0 K with no vibrations. rev-vdW-DF2 relaxed the structures, and r²SCAN+rVV10, optB88-vdW and BEEF-vdW are single points on those. The three vdW-DFs use VASP's recommended PAW datasets at 500 eV, and r²SCAN+rVV10 harder ones at 600 eV. The single points have real-space projectors, a dipole correction and on a metal a finer mesh of k-points than the relaxations. Smearing is Gaussian, of 0.15 eV on a metal and otherwise 0.03, and energies are extrapolated to none. At each density, rigid molecules with extended chains were packed from random starts, the learned potential PET-MAD-S with D3 relaxed and varied the best of those, and DFT relaxed the lowest few. The free molecule is the lowest of up to four conformers, with its chain extended. A second search on the potential began from the lowest arrangements of the heads and their protons that it had found with ethyl tails.", "known_errors": "This kind of calculation missed our marks against measured monolayers, each of which was compared at its measured density, or else at the one with the lowest energy per molecule. For 33 layers the change of work function was off by 0.5 to 0.6 eV (69 to 87%, by the functional), mostly too negative, which is about as poor as guessing one value. Only 8 of those were measured from a clean face, and there rev-vdW-DF2 was off by 0.4 eV (56%). The tilts of 22 were off by 23° (109%), mostly too large. The thicknesses of 13 were off by 18%, and the densities of 18 by 19%, both mostly too small. The energies are unchecked. A second, harder search of 55 random layers found a packing over 0.1 eV lower for 3 of them, by up to 0.3 eV (16%). It moved their changes of work function, which depend strongly on the packing, by about 0.14 eV (12%) on average, and by up to 1.6 eV. Finer k-points moved 16 layers' energies by at most 0.02 eV (0.3% on average). The layer is a perfect crystal with at most three molecules in its cell, on a flat face. So small a cell can space the heads unevenly, which overstates a layer's crowding. A real layer has disordered chains, domains and pinholes, and may rebuild the face, as thiolates do on Cu, Ag and Au by binding adatoms. The search started from the stated form of the head, with acidic protons free to move, so another form may be lower. No barrier to forming the layer, or to its falling apart, was calculated. The energies leave out the entropy that a gas loses on binding, and any solvent, so they don't by themselves say which density forms. ", "face": {"name": "bare monoclinic ZrO₂(-111)", "made": "The slab was cut from the bulk crystal, with 3 trilayers, of which the lowest is held. Its back is bare and relaxed. It keeps the lattice constants of r²SCAN+rVV10, and was relaxed again in each layer's own cell."}, "molecule": {"formula": "C₁₂H₁₀S", "smiles": "Sc1ccc(cc1)c1ccccc1", "R": "biphenyl-4-yl"}, "equation": "R–SH → RS* + H*", "notation": "* marks what is on the face, and a negative energy is downhill from the clean face and the gas. The H* is on one of the face's anions. A tilt is from the face's normal, and the thickness runs from the clean face's highest atom to each molecule's highest, both other than H, and is averaged over the cell's molecules. The change of work function is that of the vacuum level over the face, against that under the slab. It leaves out band bending.", "layers": [{"molecules_per_nm²": 4.51, "area_per_molecule_Å²": 22.2, "molecules_in_the_cell": 2, "k_points": "3×3", "energy_of_the_equation_per_molecule_eV": {"rev-vdW-DF2": -1.6, "r²SCAN+rVV10": -1.77, "optB88-vdW": -1.93, "BEEF-vdW": -1.02}, "energy_per_area_in_rev-vdW-DF2_eV_per_nm²": -7.2, "change_of_work_function_eV": {"rev-vdW-DF2": -1.03, "r²SCAN+rVV10": -1.02, "optB88-vdW": -1.02, "BEEF-vdW": -0.93}, "tilt_of_each_tail_degrees": [26, 30], "thickness_Å": 9.3, "each_molecule's_bonds_to_the_face_Å": ["S–Zr 2.99", "S–Zr 2.68"], "packings_relaxed_with_the_potential": 351, "DFT's_other_packings_above_it_eV_per_molecule": [0.11, 0.29], "notes_on_the_results": {"doubts": ["Protons moved as it relaxed. In each cell the molecules have given 1 to the face, where by the equation they give 2. The values are of the relaxed structure."]}}, {"molecules_per_nm²": 2.25, "area_per_molecule_Å²": 44.3, "molecules_in_the_cell": 1, "k_points": "3×3", "energy_of_the_equation_per_molecule_eV": {"rev-vdW-DF2": -2.23, "r²SCAN+rVV10": -2.5, "optB88-vdW": -2.5, "BEEF-vdW": -1.67}, "energy_per_area_in_rev-vdW-DF2_eV_per_nm²": -5.0, "change_of_work_function_eV": {"rev-vdW-DF2": -0.53, "r²SCAN+rVV10": -0.48, "optB88-vdW": -0.52, "BEEF-vdW": -0.45}, "tilt_of_each_tail_degrees": [58], "thickness_Å": 5.8, "each_molecule's_bonds_to_the_face_Å": ["S–Zr 2.72, S–Zr 2.84"], "packings_relaxed_with_the_potential": 186, "DFT's_other_packings_above_it_eV_per_molecule": [0.08, 0.09, 0.26]}], "between_the_densities": {"molecules_per_nm²_with_the_lowest_energy_per_molecule": {"rev-vdW-DF2": 2.25, "r²SCAN+rVV10": 2.25, "optB88-vdW": 2.25, "BEEF-vdW": 2.25}, "one_density_is_within_0.05_eV_of_the_lowest_in_every_method": true, "energy_of_each_added_molecule_eV": {"from 2.25 to 4.51 per nm²": {"rev-vdW-DF2": -1.0, "r²SCAN+rVV10": -1.0, "optB88-vdW": -1.4, "BEEF-vdW": -0.4}}, "note": "An added molecule's energy is a small difference between two layers, which magnifies their errors several times."}, "structure_of_one_layer": {"molecules_per_nm²": 4.51, "cell_Å": [[6.32, 3.705, 0.0], [-5.65, 3.705, 0.0], [0.0, 0.0, 36.0]], "atoms_Å": ["O -3.97 3.23 1.00 held", "O 5.03 4.15 1.45 held", "O -1.21 4.24 1.54 held", "Zr -2.44 2.35 1.90 held", "O 2.58 4.36 1.93 held", "Zr 3.83 2.60 2.15 held", "Zr 0.66 3.83 2.43 held", "O 1.80 2.03 2.14 held", "Zr 0.59 0.35 2.43 held", "O 0.23 5.85 2.95 held", "O -0.56 2.26 3.15 held", "O -3.38 3.10 3.50 held", "O 3.77 2.97 4.14", "O 1.05 3.91 4.52", "O 0.25 0.31 4.75", "Zr -0.10 5.78 5.06", "O -1.40 4.17 5.23", "Zr -0.27 2.31 5.33", "Zr -3.36 3.57 5.52", "O -2.22 1.73 5.62", "Zr 2.80 3.86 5.77", "O 1.81 1.88 6.10", "O 1.66 5.69 6.31", "O 4.53 2.93 6.65", "O -0.21 2.80 7.38", "O -2.99 3.63 7.71", "O 2.47 3.77 7.90", "Zr 1.54 1.77 8.26", "O 0.22 0.19 8.37", "Zr 2.06 5.77 8.54", "Zr 4.55 3.32 8.62", "O 0.11 5.16 8.81", "Zr -1.24 3.58 8.98", "O -2.26 1.61 9.26", "O -2.32 5.47 9.34", "O 0.46 2.58 9.93", "S -1.40 4.54 11.80", "C -0.79 3.80 13.31", "C 0.41 3.08 13.43", "C 0.79 2.60 14.69", "C -0.00 2.79 15.84", "C -1.21 3.48 15.67", "C -1.59 3.98 14.43", "C 0.41 2.30 17.17", "C -0.12 2.87 18.35", "C 0.26 2.42 19.61", "C 1.19 1.38 19.73", "C 1.74 0.81 18.58", "C 1.35 1.27 17.32", "H 1.08 2.95 12.58", "H 1.76 2.11 14.78", "H -1.88 3.62 16.52", "H -2.54 4.52 14.32", "H -0.83 3.70 18.28", "H -0.17 2.88 20.50", "H 1.50 1.03 20.72", "H 2.46 0.00 18.67", "H 1.76 0.79 16.43", "S -4.02 10.61 10.93", "C -3.47 9.81 12.41", "C -4.07 10.18 13.62", "C -3.69 9.58 14.82", "C -2.68 8.60 14.87", "C -2.10 8.24 13.64", "C -2.48 8.82 12.44", "C -2.23 8.02 16.16", "C -1.28 6.99 16.20", "C -0.82 6.48 17.42", "C -1.31 6.96 18.63", "C -2.28 7.97 18.60", "C -2.73 8.49 17.39", "H -4.84 10.96 13.63", "H -4.20 9.90 15.73", "H -1.32 7.47 13.61", "H -1.99 8.52 11.51", "H -0.88 6.56 15.28", "H -0.08 5.67 17.41", "H -0.95 6.56 19.58", "H -2.69 8.36 19.54", "H -3.47 9.28 17.42", "H -0.29 5.28 11.49", "H 0.38 1.93 10.66"]}, "run_times": ["rev-vdW-DF2 relaxation of a molecule in VASP, with the learned potential PET-MAD-S choosing the steps (23 atoms): 359 s on 32 vCPUs (AMD EPYC).", "single points of a molecule in VASP, in rev-vdW-DF2, optB88-vdW, BEEF-vdW (23 atoms): 350 s on 32 vCPUs (AMD EPYC).", "single points of a molecule in VASP, in r²SCAN+rVV10 (23 atoms): 216 s on 32 vCPUs (Intel Xeon).", "search over packings with the learned potential PET-MAD-S and D3, 6 runs (54 to 82 atoms): 381 to 823 s each on 32 vCPUs (AMD EPYC).", "rev-vdW-DF2 relaxation in VASP, with the learned potential PET-MAD-S choosing the steps, 7 runs (59 to 82 atoms): 482 to 728 s each on 32 vCPUs (AMD EPYC, Intel Xeon).", "rev-vdW-DF2 relaxation in VASP, with the learned potential PET-MAD-S choosing the steps, 3 runs (36 atoms): 635 to 930 s each on 16 vCPUs (AMD EPYC, Intel Xeon).", "single points in VASP, in rev-vdW-DF2, optB88-vdW, BEEF-vdW, 2 runs (59 to 82 atoms): 473 to 742 s each on 32 vCPUs (AMD EPYC).", "single points in VASP, in r²SCAN+rVV10, 3 runs (36 to 82 atoms): 521 to 740 s each on 32 vCPUs (AMD EPYC).", "single points in VASP, in rev-vdW-DF2, with spin, 2 runs (59 to 82 atoms): 431 to 587 s each on 32 vCPUs (AMD EPYC, Intel Xeon).", "single points in VASP, in rev-vdW-DF2, optB88-vdW, BEEF-vdW (36 atoms): 695 s on 16 vCPUs (Intel Xeon).", "search over packings with the learned potential PET-MAD-S and D3, 6 runs (45 to 59 atoms): 152 to 620 s each on 16 vCPUs (AMD EPYC, Intel Xeon)."]}